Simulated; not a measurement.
{"formula": "Ac3Ga6O14", "space_group": "P321", "property": "Bader charges", "method": {"name": "r²SCAN, with Bader's analysis of the density", "program": "our DFT code", "known_error": "In our tests on over 100 crystals, our DFT code's and VASP's mean charges of an element differed by 0.01 e in the median, and by about 0.3 e at most, in perchlorates, where our DFT code's match a calculation with all the electrons."}, "notes": ["Sites are numbered by element in the order of the structure's list, and are given only where an element's atoms differ by 0.05 e or more.", "A Bader charge is not an oxidation state: in a salt it's usually smaller, and in an alloy it also counts how the atoms share the space.", "Our own script averages the atoms' charges, and gives any maximum of the density on a bond between two like atoms of a non-metal or metalloid to those atoms.", "Electrons between the atoms, as in an electride, count as an atom's unless the density has a maximum there.", "The values leave out spin–orbit coupling.", "The remaining notes are on the crystal's structure and ground state.", "Without a U, r²SCAN can turn an insulating oxide or halide with moments into a metal.", "r²SCAN can give a metal moments that are too large, or that the real one lacks, and can choose the wrong order."], "caution": "The crystal's structure or ground state is in some doubt; see the notes after the results.", "values": {"mean_charges_e": {"Ga": 1.93, "Ac": 2.36, "O": -1.33}, "charges_of_unlike_sites_e": {"Ga1": 2.01, "Ga2": 1.86, "Ga3": 1.95, "O1": -1.38, "O2": -1.28, "O3": -1.37}, "mean_basin_volumes_Å3": {"Ga": 8.3, "Ac": 21.9, "O": 14.3}}, "structure": {"cell": {"a": 8.398, "c": 5.168}, "sites": [["Ga", "1a", 0, 0, 0], ["Ga", "2d", "1/3", "2/3", 0.4726], ["Ga", "3f", 0.7608, 0, 0.5], ["Ac", "3e", 0.4227, 0, 0], ["O", "2d", "1/3", "2/3", 0.8217], ["O", "6g", 0.0849, 0.2166, 0.7651], ["O", "6g", 0.1544, 0.6992, 0.3149]], "relaxed_in": "r²SCAN", "starting_structure": "a guess, made by putting other elements into another crystal's structure, and relaxing or resizing it with learned potentials"}, "ground_state": {"method": "r²SCAN", "program": "our DFT code", "energy_above_hull_meV_per_atom": 41, "magnetic_order": "ferromagnetic"}, "notes_on_the_results": {"notes": ["The remaining notes are on the crystal's structure and ground state.", "The ground state's Fermi level lies about 0.1 eV below a gap of about 3.8 eV, with 1 hole between them for every 23 atoms. A functional without exact exchange, or a high symmetry, can spread out a carrier that the real crystal traps."]}, "run_times": {"this_property": ["Our DFT code, r²SCAN single point with Bader charges (23 atoms, 288 k-points, spin-polarised): 3.5 min on 16 vCPUs (Intel Xeon)."]}}